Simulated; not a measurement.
{"formula": "Sc3PdZn3Ge2", "space_group": "P-62m", "property": "Bader charges", "method": {"name": "r²SCAN, with Bader's analysis of the density", "program": "our DFT code", "known_error": "In our tests on over 100 crystals, our DFT code's and VASP's mean charges of an element differed by 0.01 e in the median, and by about 0.3 e at most, in perchlorates, where our DFT code's match a calculation with all the electrons."}, "notes": ["A Bader charge is not an oxidation state: in a salt it's usually smaller, and in an alloy it also counts how the atoms share the space.", "Our own script averages the atoms' charges, and gives any maximum of the density on a bond between two like atoms of a non-metal or metalloid to those atoms.", "Electrons between the atoms, as in an electride, count as an atom's unless the density has a maximum there."], "values": {"mean_charges_e": {"Sc": 1.56, "Pd": -1.36, "Zn": -0.07, "Ge": -1.55}, "mean_basin_volumes_Å3": {"Sc": 11.6, "Pd": 22.4, "Zn": 15.6, "Ge": 25.1}}, "structure": {"cell": {"a": 6.637, "c": 4.042}, "sites": [["Sc", "3f", 0.4187, 0, 0], ["Pd", "1a", 0, 0, 0], ["Zn", "3g", 0.7574, 0, 0.5], ["Ge", "2d", "1/3", "2/3", 0.5]], "relaxed_in": "r²SCAN", "starting_structure": "a guess, made by putting other elements into another crystal's structure, and relaxing or resizing it with learned potentials"}, "ground_state": {"method": "r²SCAN", "program": "our DFT code", "energy_above_hull_meV_per_atom": 0, "magnetic_order": "none"}, "run_times": {"this_property": ["Our DFT code, r²SCAN single point with Bader charges (9 atoms, 768 k-points): 31 s on 4 vCPUs (AMD EPYC)."]}}